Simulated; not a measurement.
{"material": "P-3m1 PdTe₂(0001) on I-42d ZnSnAs₂(110)", "family": "metals on semiconductors and insulators", "design": {"substrate": "ZnSnAs2", "film": "PdTe2", "fit": 1}, "method": "One abrupt interface between two stoichiometric slabs in vacuum, at 0 K, with the film strained to the substrate. Indices are on the axes of each space group's standard setting. Each crystal was relaxed beforehand in r²SCAN+rVV10 in VASP. The learned potential PET-MAD ranked its faces and endings, and with D3 chose the arrangement, and but for magnetic metals and some other magnets set the film's thinning and inner displacements and each slab's far face, which DFT holds as they are. r²SCAN+rVV10 in our DFT code (PAW, 480 eV, dipole correction) relaxed up to 6 Å on each side of the interface, and the same atoms of each slab alone, for up to three pairs of endings. The values are those of the pair with the highest work of separation less the cost of its two cuts, which is the potential's less what the bare slabs gain in DFT. Band edges are those of the unstrained bulk crystals in HSE06, plus any spin–orbit shift from r²SCAN in VASP, lined up by the atoms' potentials in each slab's middle, and followed to the interface along any field there.", "check_against_measurements": {"summary": "The barriers were compared with published measurements on 249 pairs, whatever face was measured and with a pair's two barriers related by its measured gap, and were 0.45 eV off for electrons and 0.53 for holes (root mean square), with the largest misses on wide gaps. Their differences between two substrates under one metal beat predicting none, though for electrons only narrowly without the gaps of over 5 eV, but those between two metals on one substrate didn't: they were 0.44 eV off against 0.38, though 70% of those measured at 0.2 eV or more had the right sign. The works were compared with those of 62 pairs, mostly from liquid drops on ceramics or glass and then raised by 28% (the median by which the solid metals' calculated surface energies exceed their liquids' measured surface tensions), and were 0.76 J/m² too high on average, most of all on nitrides, SiC and diamond, and their differences were worse than predicting none (1.04 against 0.54 J/m²). The dipole is unchecked. Where two metals' barriers were calculated to differ by 0.65 eV or more, the measured difference was typically a third of that, so a ranking of metals is the calculation's, and may not hold in real contacts. The 25 electron barriers that were calculated at 0.6 eV or less, with 1.5 eV or more for holes, were 0.5 eV too low on average. About a fifth of the library was added after this comparison: most of its magnets, ordered alloys and semimetals, every crystal of over 24 atoms, and those with Pr, Nd or a noble gas. Eleven electron barriers with those metals, seven of them Cr's, were then 0.77 eV off, or 0.43 without Cr on BN, which was 2.2 eV too low. Three more were stopped unfinished.", "properties": {"electron barrier": {"bar": "missed, with an error in a change of substrate of 0.63 eV, against a bar of 0.40 and 1.31 for predicting no change", "least_change_taken_as_resolved": "0.65 eV"}, "hole barrier": {"bar": "missed, with an error in a change of substrate of 0.80 eV, against a bar of 0.40 and 1.71 for predicting no change", "least_change_taken_as_resolved": "0.8 eV"}}, "failed": {"a barrier's change between two metals on one substrate": "an error of 0.44 eV, against a bar of 0.40 and 0.38 for predicting no change", "work of separation": "an error in a change of 1.04 J/m², against a bar of 0.45 and 0.54 for predicting no change"}}, "known_limit": "Against measurements of liquid metals on crystals with a gap, this method's works of separation did worse than predicting no change. They are those of ideal, clean faces, and can be many times the measured ones, above all on diamond, SiC and nitrides. Our DFT code often warns that a k-mesh, which is shifted off Γ, lacks the crystal's symmetry. For 107 bulk crystals with that warning, the HSE06 gaps were within 0.1 eV of VASP's. Its effect on the slabs is untested.", "warnings": ["Nothing tests how far the two crystals would react in time, or whether this interface could be grown. Other faces, endings or oxygen contents can give very different values."], "caution": "Some of these results are doubtful; see the notes after them.", "substrate": {"formula": "ZnSnAs2", "space_group": "I-42d", "lattice_lengths_A": [5.851, 5.851, 11.709], "face": "(110)", "cells_in_the_ending": 1, "outer_planes_before_relaxing": "ZnSnAs₂, ZnSnAs₂ at 2.2 Å", "on_the_relaxed_bare_face": "each element's outermost atom lies at a depth of 0.0 Å for As, 0.7 Å for Sn and 0.8 Å for Zn", "hse06_gap_eV": 0.64, "r2scan_rvv10_gap_without_spin_orbit_coupling_eV": 0.35, "spin_orbit_coupling_included": true, "bare_ionisation_energy_eV": 5.12, "bare_electron_affinity_eV": 4.48}, "film": {"formula": "PdTe2", "space_group": "P-3m1", "lattice_lengths_A": [4.056, 4.056, 5.169], "face": "(0001)", "cells_in_the_ending": 1, "outer_planes_before_relaxing": "Te, Pd at 1.4 Å, Te at 2.7 Å", "on_the_relaxed_bare_face": "each element's outermost atom lies at a depth of 0.0 Å for Te and 1.3 Å for Pd", "note": "The lattice lengths are the unstrained crystal's, and the bare levels the strained film's.", "bare_work_function_eV": 4.86}, "fit": "10 cells of PdTe₂(0001) on 3 of ZnSnAs₂(110), with [1-100] along [1-11], in 145.3 Å² and 222 atoms; the film is strained by +2.1% and +0.0% in the plane and −1.1% along its normal", "values": {"electron_barrier_eV": 0.24, "hole_barrier_eV": 0.4, "work_of_separation_J_per_m2": 0.57, "shortest_distance_across_A": 2.7, "interface_dipole_eV": 0.14}, "standard_errors": {"electron_barrier_eV": 0.2, "hole_barrier_eV": 0.2, "interface_dipole_eV": 0.2}, "definitions": {"electron_barrier_eV": "The substrate's conduction edge less the Fermi level.", "hole_barrier_eV": "The Fermi level less the substrate's valence edge.", "work_of_separation_J_per_m2": "The energy to part the interface into two relaxed slabs, with the film still strained.", "shortest_distance_across_A": "The shortest distance between an atom of the substrate and one of the film.", "interface_dipole_eV": "How far joining raises the film's levels against the substrate's, from where a common vacuum level puts them.", "standard_errors": "Rough allowances for tied endings, a field in a slab, charge in r²SCAN's bands or a semimetal's gap on the k-mesh. They aren't statistical, and leave out the method's own error."}, "search": ["the learned potential PET-MAD, with D3's dispersion, relaxed 32 placings, and has a work of separation of 0.53 J/m² for this one", "ZnSnAs₂ ends, before relaxing and in one cell of its face, in ZnSnAs₂, ZnSnAs₂ at 2.2 Å", "PdTe₂ ends, before relaxing and in one cell of its face, in Te, Pd at 1.4 Å, Te at 2.7 Å"], "other_endings": [], "bonding": "shortest distance across 2.70 Å (Te–As, the film's atom first); contacts within 1.17 times their covalent radii and 0.7 Å of both atoms' shortest: Te–As 2.8 per nm² at 2.70–2.96 Å, Te–Zn 1.4 per nm² at 2.80–2.86 Å, Te–Sn 2.1 per nm² at 2.87–3.13 Å", "structure": {"cell_A": [[7.169, 0.0, 0.0], [-0.013, 20.272, 0.0], [0.0, 0.0, 50.4]], "symbols": "As Zn Sn As As Zn Sn As As Zn Sn As As Zn Sn As As Zn Sn As As Zn Sn As As Zn Sn As As Zn Sn As As Zn Sn As As Zn Sn As As Zn Sn As As Zn Sn As As Zn Sn As As Zn Sn As As Zn Sn As As Zn Sn As As Zn Sn As As Zn Sn As As Zn Sn As As Zn Sn As As Zn Sn As As Zn Sn As As Zn Sn As As Zn Sn As As Zn Sn As As Zn Sn As As Zn Sn As As Zn Sn As As Zn Sn As As Zn Sn As As Zn Sn As As Zn Sn As As Zn Sn As Te Pd Te Te Pd Te Te Pd Te Te Pd Te Te Pd Te Te Pd Te Te Pd Te Te Pd Te Te Pd Te Te Pd Te Te Pd Te Te Pd Te Te Pd Te Te Pd Te Te Pd Te Te Pd Te Te Pd Te Te Pd Te Te Pd Te Te Pd Te Te Pd Te Te Pd Te Te Pd Te Te Pd Te Te Pd Te Te Pd Te Te Pd Te Te Pd Te Te Pd Te Te Pd Te", "substrate_atoms": 132, "positions_from_the_learned_potential_A": [[4.86, 4.08, 7.1], [2.67, 3.09, 7.76], [0.36, 20.1, 7.73], [2.6, 0.79, 7.04], [1.25, 4.32, 9.28], [3.51, 0.04, 9.23], [5.98, 3.35, 9.35], [5.87, 0.74, 9.48], [2.34, 0.76, 11.31], [-0.0, 20.26, 11.45], [2.39, 3.39, 11.44], [4.85, 4.29, 11.54], [6.03, 0.92, 13.4], [5.97, 3.38, 13.5], [3.58, 0.0, 13.5], [1.14, 4.14, 13.6], [4.72, 4.14, 15.47], [2.39, 3.38, 15.57], [-0.0, 0.0, 15.57], [2.45, 0.92, 15.66], [1.25, 4.3, 17.54], [3.58, -0.0, 17.64], [5.97, 3.38, 17.64], [5.92, 0.77, 17.73], [2.33, 0.77, 19.61], [-0.0, 0.0, 19.7], [2.39, 3.38, 19.7], [4.83, 4.3, 19.8], [6.03, 0.92, 21.68], [5.97, 3.38, 21.77], [3.58, 0.0, 21.77], [1.14, 4.14, 21.87], [4.71, 4.14, 23.71], [2.39, 3.39, 23.81], [7.15, 20.24, 23.82], [2.42, 0.95, 23.94], [1.2, 4.36, 25.71], [1.18, 6.8, 25.92], [5.97, 3.37, 25.87], [5.87, 0.76, 25.99], [2.46, 0.85, 27.92], [0.31, 20.12, 27.52], [2.33, 3.47, 27.87], [4.82, 4.31, 28.02], [2.46, 10.83, 7.1], [0.28, 9.85, 7.76], [5.15, 6.59, 7.73], [0.21, 7.55, 7.04], [6.02, 11.08, 9.28], [1.11, 6.8, 9.23], [3.59, 10.11, 9.35], [3.48, 7.49, 9.48], [7.12, 7.52, 11.31], [4.78, 6.75, 11.45], [0.0, 10.14, 11.44], [2.46, 11.05, 11.54], [3.64, 7.68, 13.4], [3.58, 10.14, 13.5], [1.19, 6.76, 13.5], [5.91, 10.9, 13.6], [2.33, 10.9, 15.47], [-0.01, 10.14, 15.57], [4.77, 6.76, 15.57], [0.05, 7.68, 15.66], [6.02, 11.06, 17.54], [1.19, 6.76, 17.64], [3.58, 10.14, 17.64], [3.52, 7.52, 17.73], [7.11, 7.52, 19.61], [4.77, 6.76, 19.7], [-0.01, 10.14, 19.7], [2.44, 11.06, 19.8], [3.64, 7.68, 21.68], [3.58, 10.14, 21.77], [1.19, 6.76, 21.77], [5.91, 10.9, 21.87], [2.3, 10.89, 23.69], [7.15, 10.17, 23.84], [4.8, 6.76, 23.84], [0.06, 7.71, 23.94], [5.98, 11.09, 25.79], [5.97, 13.52, 25.98], [3.56, 10.12, 25.85], [3.55, 7.49, 26.02], [0.25, 7.47, 28.06], [5.15, 6.76, 27.72], [-0.01, 10.06, 27.9], [2.51, 10.87, 28.08], [0.07, 17.59, 7.1], [5.05, 16.6, 7.76], [2.76, 13.34, 7.73], [4.98, 14.3, 7.04], [3.63, 17.84, 9.28], [5.89, 13.56, 9.23], [1.2, 16.86, 9.35], [1.08, 14.25, 9.48], [4.73, 14.28, 11.31], [2.39, 13.5, 11.45], [4.78, 16.9, 11.44], [0.06, 17.81, 11.54], [1.24, 14.44, 13.4], [1.18, 16.89, 13.5], [5.97, 13.51, 13.5], [3.52, 17.66, 13.6], [7.1, 17.66, 15.47], [4.77, 16.89, 15.57], [2.38, 13.51, 15.57], [4.83, 14.44, 15.66], [3.63, 17.82, 17.54], [5.97, 13.51, 17.64], [1.18, 16.89, 17.64], [1.13, 14.28, 17.73], [4.71, 14.28, 19.61], [2.38, 13.51, 19.7], [4.77, 16.89, 19.7], [0.05, 17.82, 19.8], [1.24, 14.44, 21.68], [1.18, 16.89, 21.77], [5.97, 13.51, 21.77], [3.52, 17.66, 21.87], [7.11, 17.63, 23.74], [4.78, 16.88, 23.82], [2.37, 13.5, 23.86], [4.83, 14.43, 23.98], [3.65, 17.81, 25.78], [3.56, 20.22, 25.85], [1.23, 16.87, 25.9], [1.14, 14.25, 26.06], [4.68, 14.42, 27.91], [2.52, 13.3, 27.85], [4.56, 17.08, 28.16], [0.08, 17.77, 28.05], [4.32, 0.72, 43.36], [3.09, 18.97, 42.01], [5.47, 18.97, 40.69], [4.27, 0.73, 38.26], [3.04, 18.97, 36.92], [5.42, 18.97, 35.57], [4.15, 0.77, 33.16], [2.96, 18.95, 31.81], [5.29, 19.0, 30.51], [4.32, 4.78, 43.36], [3.1, 2.75, 42.01], [5.48, 2.75, 40.69], [4.26, 4.78, 38.26], [3.05, 2.75, 36.92], [5.43, 2.75, 35.57], [4.18, 4.78, 33.19], [2.97, 2.8, 31.77], [5.35, 2.76, 30.38], [0.73, 2.75, 43.36], [6.69, 0.72, 42.01], [1.89, 0.72, 40.69], [0.68, 2.76, 38.26], [6.64, 0.73, 36.92], [1.84, 0.72, 35.57], [0.59, 2.79, 33.15], [6.53, 0.72, 31.9], [1.76, 0.71, 30.56], [4.31, 8.83, 43.36], [3.1, 6.8, 42.01], [5.47, 6.8, 40.69], [4.26, 8.84, 38.26], [3.05, 6.81, 36.92], [5.42, 6.81, 35.57], [4.18, 8.9, 33.22], [2.97, 6.82, 31.92], [5.27, 6.9, 30.55], [0.73, 6.8, 43.36], [6.69, 4.78, 42.01], [1.89, 4.78, 40.69], [0.68, 6.81, 38.26], [6.64, 4.78, 36.92], [1.84, 4.78, 35.57], [0.55, 6.78, 33.17], [6.51, 4.78, 31.75], [1.72, 4.78, 30.35], [4.31, 12.89, 43.36], [3.1, 10.86, 42.01], [5.47, 10.86, 40.69], [4.26, 12.89, 38.26], [3.05, 10.86, 36.92], [5.42, 10.86, 35.57], [4.31, 12.83, 33.24], [3.0, 10.88, 31.91], [5.56, 10.8, 30.26], [0.73, 10.86, 43.36], [6.68, 8.83, 42.01], [1.89, 8.83, 40.69], [0.68, 10.86, 38.26], [6.63, 8.84, 36.92], [1.84, 8.83, 35.57], [0.58, 10.84, 33.27], [6.57, 8.86, 31.88], [1.82, 8.84, 30.66], [4.31, 16.94, 43.36], [3.1, 14.91, 42.01], [5.47, 14.91, 40.69], [4.26, 16.95, 38.26], [3.04, 14.92, 36.92], [5.42, 14.91, 35.57], [4.2, 16.96, 33.13], [3.03, 14.93, 31.84], [5.38, 14.79, 30.49], [0.73, 14.91, 43.36], [6.68, 12.89, 42.01], [1.89, 12.88, 40.69], [0.67, 14.92, 38.26], [6.63, 12.89, 36.92], [1.84, 12.89, 35.57], [0.64, 14.95, 33.11], [6.63, 12.82, 31.8], [1.84, 12.95, 30.56], [0.72, 18.97, 43.36], [6.68, 16.94, 42.01], [1.88, 16.94, 40.69], [0.67, 18.97, 38.26], [6.63, 16.94, 36.92], [1.83, 16.94, 35.57], [0.63, 18.95, 33.23], [6.6, 16.98, 31.77], [1.77, 16.95, 30.26]], "relaxed_positions_A": [[4.86, 4.08, 7.1], [2.67, 3.09, 7.76], [0.36, 20.1, 7.73], [2.6, 0.79, 7.04], [1.25, 4.32, 9.28], [3.51, 0.04, 9.23], [5.98, 3.35, 9.35], [5.87, 0.74, 9.48], [2.34, 0.76, 11.31], [-0.0, 20.26, 11.45], [2.39, 3.39, 11.44], [4.85, 4.29, 11.54], [6.03, 0.92, 13.4], [5.97, 3.38, 13.5], [3.58, 0.0, 13.5], [1.14, 4.14, 13.6], [4.72, 4.14, 15.47], [2.39, 3.38, 15.57], [0.0, 0.0, 15.57], [2.45, 0.92, 15.66], [1.25, 4.3, 17.54], [3.58, 0.0, 17.64], [5.97, 3.38, 17.64], [5.92, 0.77, 17.73], [2.33, 0.77, 19.61], [0.0, 0.0, 19.7], [2.39, 3.38, 19.7], [4.83, 4.3, 19.8], [6.03, 0.92, 21.68], [5.97, 3.38, 21.77], [3.58, 0.0, 21.77], [1.14, 4.14, 21.87], [4.71, 4.14, 23.71], [2.39, 3.38, 23.81], [7.14, 20.24, 23.82], [2.42, 0.94, 23.94], [1.21, 4.37, 25.7], [1.17, 6.81, 25.92], [5.97, 3.37, 25.86], [5.86, 0.76, 25.98], [2.43, 0.87, 27.95], [0.29, 20.12, 27.51], [2.33, 3.5, 27.87], [4.84, 4.3, 28.02], [2.46, 10.83, 7.1], [0.28, 9.85, 7.76], [5.15, 6.59, 7.73], [0.21, 7.55, 7.04], [6.02, 11.08, 9.28], [1.11, 6.8, 9.23], [3.59, 10.11, 9.35], [3.48, 7.49, 9.48], [7.12, 7.52, 11.31], [4.78, 6.75, 11.45], [0.0, 10.14, 11.44], [2.46, 11.05, 11.54], [3.64, 7.68, 13.4], [3.58, 10.14, 13.5], [1.19, 6.76, 13.5], [5.91, 10.9, 13.6], [2.33, 10.9, 15.47], [-0.01, 10.14, 15.57], [4.77, 6.76, 15.57], [0.05, 7.68, 15.66], [6.02, 11.06, 17.54], [1.19, 6.76, 17.64], [3.58, 10.14, 17.64], [3.52, 7.52, 17.73], [7.11, 7.52, 19.61], [4.77, 6.76, 19.7], [-0.01, 10.14, 19.7], [2.44, 11.06, 19.8], [3.64, 7.68, 21.68], [3.58, 10.14, 21.77], [1.19, 6.76, 21.77], [5.91, 10.9, 21.87], [2.3, 10.89, 23.69], [7.15, 10.16, 23.84], [4.79, 6.76, 23.83], [0.06, 7.71, 23.93], [5.98, 11.07, 25.77], [5.97, 13.51, 25.98], [3.55, 10.11, 25.85], [3.56, 7.49, 26.02], [0.27, 7.48, 28.08], [5.17, 6.76, 27.71], [-0.03, 10.07, 27.89], [2.49, 10.85, 28.08], [0.07, 17.59, 7.1], [5.05, 16.6, 7.76], [2.76, 13.34, 7.73], [4.98, 14.3, 7.04], [3.63, 17.84, 9.28], [5.89, 13.56, 9.23], [1.2, 16.86, 9.35], [1.08, 14.25, 9.48], [4.73, 14.28, 11.31], [2.39, 13.5, 11.45], [4.78, 16.9, 11.44], [0.06, 17.81, 11.54], [1.24, 14.44, 13.4], [1.18, 16.89, 13.5], [5.97, 13.51, 13.5], [3.52, 17.66, 13.6], [7.1, 17.66, 15.47], [4.77, 16.89, 15.57], [2.38, 13.51, 15.57], [4.83, 14.44, 15.66], [3.63, 17.82, 17.54], [5.97, 13.51, 17.64], [1.18, 16.89, 17.64], [1.13, 14.28, 17.73], [4.71, 14.28, 19.61], [2.38, 13.51, 19.7], [4.77, 16.89, 19.7], [0.05, 17.82, 19.8], [1.24, 14.44, 21.68], [1.18, 16.89, 21.77], [5.97, 13.51, 21.77], [3.52, 17.66, 21.87], [7.11, 17.63, 23.73], [4.78, 16.87, 23.82], [2.37, 13.5, 23.86], [4.83, 14.42, 23.98], [3.65, 17.8, 25.79], [3.55, 20.2, 25.85], [1.22, 16.87, 25.89], [1.14, 14.24, 26.06], [4.69, 14.39, 27.93], [2.52, 13.3, 27.87], [4.58, 17.06, 28.15], [0.08, 17.77, 28.04], [4.31, 0.74, 43.37], [3.09, 18.98, 42.03], [5.46, 18.98, 40.71], [4.26, 0.74, 38.28], [3.04, 18.98, 36.94], [5.41, 18.98, 35.59], [4.2, 0.79, 33.16], [2.99, 18.95, 31.83], [5.28, 19.0, 30.51], [4.31, 4.79, 43.37], [3.1, 2.76, 42.03], [5.47, 2.76, 40.71], [4.26, 4.8, 38.28], [3.05, 2.77, 36.94], [5.42, 2.76, 35.59], [4.14, 4.81, 33.21], [2.96, 2.8, 31.8], [5.32, 2.77, 30.42], [0.73, 2.76, 43.37], [6.68, 0.74, 42.03], [1.89, 0.73, 40.71], [0.68, 2.77, 38.28], [6.63, 0.74, 36.94], [1.84, 0.74, 35.59], [0.57, 2.78, 33.17], [6.55, 0.73, 31.85], [1.81, 0.7, 30.58], [4.31, 8.85, 43.37], [3.1, 6.82, 42.03], [5.47, 6.82, 40.71], [4.26, 8.85, 38.28], [3.05, 6.82, 36.94], [5.42, 6.82, 35.59], [4.19, 8.91, 33.2], [2.96, 6.83, 31.9], [5.26, 6.91, 30.56], [0.73, 6.82, 43.37], [6.68, 4.79, 42.03], [1.89, 4.79, 40.71], [0.67, 6.82, 38.28], [6.63, 4.79, 36.94], [1.84, 4.79, 35.59], [0.55, 6.78, 33.16], [6.48, 4.78, 31.77], [1.68, 4.75, 30.37], [4.31, 12.9, 43.37], [3.09, 10.87, 42.03], [5.47, 10.87, 40.71], [4.26, 12.9, 38.28], [3.04, 10.88, 36.94], [5.42, 10.87, 35.59], [4.3, 12.82, 33.24], [2.99, 10.9, 31.9], [5.56, 10.82, 30.25], [0.72, 10.87, 43.37], [6.68, 8.84, 42.03], [1.88, 8.84, 40.71], [0.67, 10.88, 38.28], [6.63, 8.85, 36.94], [1.83, 8.85, 35.59], [0.55, 10.85, 33.28], [6.58, 8.87, 31.86], [1.82, 8.87, 30.63], [4.3, 16.95, 43.37], [3.09, 14.93, 42.03], [5.46, 14.92, 40.71], [4.25, 16.96, 38.28], [3.04, 14.93, 36.94], [5.41, 14.93, 35.59], [4.22, 16.94, 33.15], [3.02, 14.94, 31.86], [5.36, 14.81, 30.51], [0.72, 14.93, 43.37], [6.68, 12.9, 42.03], [1.88, 12.9, 40.71], [0.67, 14.93, 38.28], [6.63, 12.9, 36.94], [1.83, 12.9, 35.59], [0.64, 14.96, 33.14], [6.62, 12.83, 31.81], [1.81, 12.99, 30.56], [0.72, 18.98, 43.37], [6.67, 16.95, 42.03], [1.88, 16.95, 40.71], [0.67, 18.99, 38.28], [6.62, 16.96, 36.94], [1.83, 16.95, 35.59], [0.66, 18.99, 33.24], [6.61, 16.99, 31.79], [1.78, 16.96, 30.32]], "largest_force_eV_per_A": 0.046}, "notes_on_the_results": {"warnings": ["The Fermi level has reached r²SCAN's own conduction band, whose carriers hold it back, so the barriers are less sure. The edges are read just behind the relaxed atoms."]}, "run_times": ["structure search with the learned potential PET-MAD and D3 (222 atoms): 376 s on 16 vCPUs (AMD EPYC).", "r²SCAN+rVV10 potentials and edges of a bulk crystal in our DFT code (8 atoms): 6 s on 16 vCPUs (AMD EPYC).", "HSE06 band edges of a bulk crystal in our DFT code (8 atoms): 9 s on 16 vCPUs (AMD EPYC).", "r²SCAN+rVV10 relaxation of a slab in our DFT code, 3 runs (90 to 222 atoms): 95 to 1,205 s each on 16 vCPUs (AMD EPYC).", "r²SCAN+rVV10 single point of a slab in our DFT code (222 atoms): 593 s on 60 vCPUs (AMD EPYC).", "r²SCAN+rVV10 single point of a slab in our DFT code, 2 runs (90 to 132 atoms): 156 to 391 s each on 16 vCPUs (AMD EPYC)."]}